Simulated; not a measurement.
{"series": "Adsorption of the hydrogen halides on Si(100)-(2×1), with one H on each dimer atom", "what_changes": "the halogen", "about": "These values are gathered from the members' own records, and the series may have further members that aren't given here. A pair of members is compared in the methods that have both. The methods disagree on it if two put it in opposite orders, each by more than any stated margin, and it's otherwise too close to tell if one is within that margin. Signs are counted likewise. A percentage is null where the mean size is within the margin. Agreement between methods doesn't show that they're right.", "quantities": [{"quantity": "adsorption energy, in eV", "methods_and_checks": ["Plane-wave PAW DFT, with one adsorbate in a periodic slab's cell. A learned potential proposed the poses, r²SCAN+rVV10 relaxed the best, and the other functionals took its lowest structure, which they relaxed again on metals and left as it was elsewhere, so another form may be lower in them. Each value is for the lowest structure found in which the adsorbate stays whole, counted from the clean slab and the free adsorbate, and is negative for binding. A member that reacted in every start, or in effect in its lowest structure, is missing. Reactions weren't searched for and no barrier was calculated, so a member with no remark on a lower product may be only metastable too. Members can also differ in their cell, as each one's coverage shows, and unlike surfaces in their slab's thickness and in how fully they're ended."], "members": [{"member": "HF", "note": "0.8 per nm²; no bond to the surface; its class is unchecked against measurements", "r²SCAN+rVV10": -0.23, "rev-vdW-DF2": -0.19, "RPBE-D3": -0.15, "HSE06-D3": -0.18, "ωB97M-V": -0.21}, {"member": "HCl", "note": "0.8 per nm²; no bond to the surface; its class is unchecked against measurements", "r²SCAN+rVV10": -0.17, "rev-vdW-DF2": -0.17, "RPBE-D3": -0.16, "HSE06-D3": -0.22, "ωB97M-V": -0.19}, {"member": "HBr", "note": "0.8 per nm²; no bond to the surface; its class is unchecked against measurements", "r²SCAN+rVV10": -0.17, "rev-vdW-DF2": -0.17, "RPBE-D3": -0.17, "HSE06-D3": -0.26, "ωB97M-V": -0.19}, {"member": "HI", "note": "0.8 per nm²; no bond to the surface; its class is unchecked against measurements", "r²SCAN+rVV10": -0.16, "rev-vdW-DF2": -0.17, "RPBE-D3": -0.18, "HSE06-D3": -0.27, "ωB97M-V": -0.2}], "agreement": {"margin": 0.05, "all methods": {"on_each_member's_sign": {"agree": 4, "disagree": 0}, "on_each_pair's_order": {"agree": 0, "disagree": 2, "too_close_to_tell": 4}}, "rev-vdW-DF2 against r²SCAN+rVV10": {"on_each_member's_sign": {"agree": 4, "disagree": 0}, "on_each_pair's_order": {"agree": 0, "disagree": 0, "too_close_to_tell": 6}, "mean_difference": 0.0075, "mean_absolute_difference_as_percent_of_the_mean_size": 6.8, "mean_absolute_difference_in_changes_between_members_as_percent_of_their_mean_size": null}, "RPBE-D3 against r²SCAN+rVV10": {"on_each_member's_sign": {"agree": 4, "disagree": 0}, "on_each_pair's_order": {"agree": 0, "disagree": 0, "too_close_to_tell": 6}, "mean_difference": 0.0175, "mean_absolute_difference_as_percent_of_the_mean_size": 15.1, "mean_absolute_difference_in_changes_between_members_as_percent_of_their_mean_size": null}, "HSE06-D3 against r²SCAN+rVV10": {"on_each_member's_sign": {"agree": 4, "disagree": 0}, "on_each_pair's_order": {"agree": 0, "disagree": 2, "too_close_to_tell": 4}, "mean_difference": -0.05, "mean_absolute_difference_as_percent_of_the_mean_size": 41.1, "mean_absolute_difference_in_changes_between_members_as_percent_of_their_mean_size": null}, "ωB97M-V against r²SCAN+rVV10": {"on_each_member's_sign": {"agree": 4, "disagree": 0}, "on_each_pair's_order": {"agree": 0, "disagree": 0, "too_close_to_tell": 6}, "mean_difference": -0.015, "mean_absolute_difference_as_percent_of_the_mean_size": 13.7, "mean_absolute_difference_in_changes_between_members_as_percent_of_their_mean_size": null}}}]}